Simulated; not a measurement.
{"series": "Adsorption of the compounds MH4 on a free monolayer of WS₂", "what_changes": "the central atom M", "about": "These values are gathered from the members' own records, and the series may have further members that aren't given here. A pair of members is compared in the methods that have both. The methods disagree on it if two put it in opposite orders, each by more than any stated margin, and it's otherwise too close to tell if one is within that margin. Signs are counted likewise. A percentage is null where the mean size is within the margin. Agreement between methods doesn't show that they're right.", "quantities": [{"quantity": "adsorption energy, in eV", "methods_and_checks": ["Plane-wave PAW DFT, with one adsorbate in a periodic slab's cell. A learned potential proposed the poses, r²SCAN+rVV10 relaxed the best, and the other functionals took its lowest structure, which they relaxed again on metals and left as it was elsewhere, so another form may be lower in them. Each value is for the lowest structure found in which the adsorbate stays whole, counted from the clean slab and the free adsorbate, and is negative for binding. A member that reacted in every start, or in effect in its lowest structure, is missing. Reactions weren't searched for and no barrier was calculated, so a member with no remark on a lower product may be only metastable too. Members can also differ in their cell, as each one's coverage shows, and unlike surfaces in their slab's thickness and in how fully they're ended."], "members": [{"member": "CH4", "note": "0.7 per nm²; no bond to the surface; its class is unchecked against measurements", "r²SCAN+rVV10": -0.12, "rev-vdW-DF2": -0.12, "RPBE-D3": -0.15, "HSE06-D3": -0.18, "ωB97M-V": -0.14}, {"member": "SiH4", "note": "0.7 per nm²; no bond to the surface; its class is unchecked against measurements", "r²SCAN+rVV10": -0.18, "rev-vdW-DF2": -0.19, "RPBE-D3": -0.22, "HSE06-D3": -0.32, "ωB97M-V": -0.23}, {"member": "GeH4", "note": "0.7 per nm²; no bond to the surface; its class is unchecked against measurements", "r²SCAN+rVV10": -0.18, "rev-vdW-DF2": -0.19, "RPBE-D3": -0.23, "HSE06-D3": -0.33, "ωB97M-V": -0.23}], "agreement": {"margin": 0.05, "all methods": {"on_each_member's_sign": {"agree": 3, "disagree": 0}, "on_each_pair's_order": {"agree": 2, "disagree": 0, "too_close_to_tell": 1}}, "rev-vdW-DF2 against r²SCAN+rVV10": {"on_each_member's_sign": {"agree": 3, "disagree": 0}, "on_each_pair's_order": {"agree": 2, "disagree": 0, "too_close_to_tell": 1}, "mean_difference": -0.00667, "mean_absolute_difference_as_percent_of_the_mean_size": 4.2, "mean_absolute_difference_in_changes_between_members_as_percent_of_their_mean_size": null}, "RPBE-D3 against r²SCAN+rVV10": {"on_each_member's_sign": {"agree": 3, "disagree": 0}, "on_each_pair's_order": {"agree": 2, "disagree": 0, "too_close_to_tell": 1}, "mean_difference": -0.04, "mean_absolute_difference_as_percent_of_the_mean_size": 25.0, "mean_absolute_difference_in_changes_between_members_as_percent_of_their_mean_size": null}, "HSE06-D3 against r²SCAN+rVV10": {"on_each_member's_sign": {"agree": 3, "disagree": 0}, "on_each_pair's_order": {"agree": 2, "disagree": 0, "too_close_to_tell": 1}, "mean_difference": -0.117, "mean_absolute_difference_as_percent_of_the_mean_size": 72.9, "mean_absolute_difference_in_changes_between_members_as_percent_of_their_mean_size": null}, "ωB97M-V against r²SCAN+rVV10": {"on_each_member's_sign": {"agree": 3, "disagree": 0}, "on_each_pair's_order": {"agree": 2, "disagree": 0, "too_close_to_tell": 1}, "mean_difference": -0.04, "mean_absolute_difference_as_percent_of_the_mean_size": 25.0, "mean_absolute_difference_in_changes_between_members_as_percent_of_their_mean_size": null}}}]}